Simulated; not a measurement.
{"property": "nucleation of a metal on a surface: a small cluster, flat against heaped", "metal": "Sb", "atoms": 2, "substrate": "Si(111), with one H on each top Si atom", "series": ["Sb clusters on Si(111), with one H on each top Si atom, by the number of atoms", "Clusters of 2 atoms on Si(111), with one H on each top Si atom, by the metal", "Clusters of 2 Sb atoms, by the substrate"], "slab": "The slab was cut from the bulk crystal, with 3 bilayers and an H-capped back. The lowest bilayer and its H are held. Its cell has 72 atoms.", "method": "Plane-wave PAW DFT, with a dipole correction, a 2×2 k-mesh and 0.03 eV of Gaussian smearing, from which the energies are extrapolated to none. r²SCAN+rVV10 (cutoff 510 eV) chose the structures. PBEsol (510 eV) and rev-vdW-DF2 (510 eV) relaxed those again wherever they give a value, with no wider search. All are on r²SCAN+rVV10's lattice. HSE06+D3(BJ) (510 eV) gives single points on r²SCAN+rVV10's structures. In the DFT code each final energy had a search for lower electronic states with collinear spins, which doesn't try every magnetic order. There is no spin–orbit, zero-point or thermal term, and no vibrations were calculated. The free atom is in each method's lowest state, which needn't be the real atom's.", "search": "The learned potentials PET-MAD-S v1.6.0 and PET-OMat-S v1.0.0 (with D3) and a third one relaxed 350 random, grown and altered starts, and any that split or came within 4.3 Å of its periodic image was dropped. r²SCAN+rVV10 at 450 eV on a 1×1 k-mesh shifted off Γ began to relax 18 of their low structures, and went on with 9, of which 5 had the full settings. A potential also chose some of the relaxations' steps, but every structure here ends on DFT's own forces (at most 0.06 eV/Å, or 0.08 in the other relaxed methods).", "definitions": "A cluster is heaped if an atom sits on top of others, or stands over 1.2 Å above one and clearly further from the slab, so an upright one counts. Any other is called flat, and can be tilted, puckered or even three-dimensional. Either may be a saddle. One under which a bond of the slab has parted counts apart, as reacted. Reactions, alloying and defects weren't searched for. But for their difference, the energies are of the lower of flat and heaped, and a positive binding is a gain.", "known_errors": "This method missed our own marks against measurements. In r²SCAN+rVV10, dimers' binding on metals had a median error of 47% (0.09 eV; always guessing the measured median gives 34%), too strong in 6 of 14, with the right sign in 10 of 11 changes over 0.1 eV. Lone atoms' binding, nearly all on metals, had a median error of 26% (0.53 eV; always guessing the measured median gives 15%), too strong in 21 of 26, with the right sign in 48 of 62 changes over 0.1 eV. Whether the flat cluster of six is the lower gave the observed wetting in 50 of 59 pairs, and wrongly said 'wets' in 9 and 'does not wet' in 0, while guessing that metals alone are wetted gets 50. No nitride, silica or passivated face was among these. A search of twice the effort from another seed, on 25 random pairs of this sort, ended over 0.1 eV lower for 8 of 129 structures and as much higher for 1 (by at most 1.2 eV, or 11% of that one's binding against free atoms). It found 6 forms that the first hadn't, and missed 3. With a denser mesh (and a metal one layer thicker) or a wider sheet, the binding per atom of 12 clusters of four against free atoms moved by at most 0.09 eV (2%). Heaped less flat moved by at most 0.11 eV (10% of its mean size), but for one case whose new search missed the lowest heap, by 2.0 eV.", "doubts": ["Some of these results are doubtful; see the notes after them."], "energies_eV": {"heaped less flat, for the whole cluster (positive if flat is lower)": {"r²SCAN+rVV10": 0.03, "PBEsol": 0.02, "HSE06+D3(BJ)": 0.07}, "binding per atom, against lone adatoms": {"r²SCAN+rVV10": 1.37, "PBEsol": 1.68, "rev-vdW-DF2": 1.59, "HSE06+D3(BJ)": 1.32}, "binding of the last atom, against a lone adatom": {"r²SCAN+rVV10": 2.74, "PBEsol": 3.35, "rev-vdW-DF2": 3.18, "HSE06+D3(BJ)": 2.64}, "binding per atom, against free atoms": {"r²SCAN+rVV10": 1.52, "PBEsol": 1.81, "rev-vdW-DF2": 1.78, "HSE06+D3(BJ)": 1.61}}, "agreement_on_the_sign": {"heaped less flat, for the whole cluster (positive if flat is lower)": "too close to tell, as a value is within 0.05 eV of zero", "binding per atom, against lone adatoms": "all 4 methods agree"}, "changes_of_form": ["In rev-vdW-DF2 the heaped cluster became flat."], "reacted_over_the_lowest_intact_in_r²SCAN+rVV10_eV": -1.6, "structures_in_r²SCAN+rVV10": {"surface_cell_ang": [[11.53, 0.0], [-5.77, 9.99]], "flat": {"shape": "a line", "raised_atoms": 0, "distances_between_neighbours_ang": [2.48], "each_atom's_nearest_in_the_slab_ang": ["H 3.17", "H 3.15, H 3.18"], "heights_over_the_clean_slab's_highest_atom_but_H_ang": [4.46, 3.96], "largest_move_of_a_slab_atom_but_H_ang": 0.02, "bader_charge_e": 0.03, "atoms'_Hirshfeld_moments_muB": [0.0, 0.0], "moment_of_the_cell_muB": 0.0, "highest_filled_and_lowest_empty_level_on_the_mesh_from_the_vacuum_eV": [-4.98, -3.7], "binding_within_the_cluster_lifted_off_and_frozen_eV": 2.83, "binding_of_that_frozen_cluster_to_the_slab_eV": 0.21, "distance_to_its_periodic_image_ang": 9.5, "atoms_from_its_middle_ang": ["Sb 1.07 -0.57 0.25", "Sb -1.07 0.57 -0.25"], "nearest_slab_atoms_ang": ["H -1.90 -1.19 -2.73", "H 1.99 -1.18 -2.72", "H 0.06 2.21 -2.73"]}, "heaped": {"shape": "a line", "raised_atoms": 1, "distances_between_neighbours_ang": [2.48], "each_atom's_nearest_in_the_slab_ang": ["H 4.16", "H 3.17, H 3.18, H 3.53"], "heights_over_the_clean_slab's_highest_atom_but_H_ang": [5.37, 3.87], "largest_move_of_a_slab_atom_but_H_ang": 0.01, "bader_charge_e": 0.02, "atoms'_Hirshfeld_moments_muB": [0.0, 0.0], "moment_of_the_cell_muB": 0.0, "highest_filled_and_lowest_empty_level_on_the_mesh_from_the_vacuum_eV": [-4.97, -3.68], "binding_within_the_cluster_lifted_off_and_frozen_eV": 2.83, "binding_of_that_frozen_cluster_to_the_slab_eV": 0.18, "distance_to_its_periodic_image_ang": 9.7, "atoms_from_its_middle_ang": ["Sb -0.99 0.05 0.75", "Sb 0.99 -0.05 -0.75"], "nearest_slab_atoms_ang": ["H 1.30 2.00 -3.14", "H -0.64 -1.38 -3.14", "H 3.24 -1.37 -3.13"]}, "reacted": {"shape": "a line", "distances_between_neighbours_ang": [2.88], "each_atom's_nearest_in_the_slab_ang": ["H 1.72, Si 2.60", "H 1.71, Si 2.61"], "heights_over_the_clean_slab's_highest_atom_but_H_ang": [2.57, 2.58], "slab_bonds_parted": {"H–Si": 2}, "largest_move_of_a_slab_atom_but_H_ang": 0.08, "bader_charge_e": 0.59, "atoms'_Hirshfeld_moments_muB": [0.0, 0.0], "moment_of_the_cell_muB": 0.0, "highest_filled_and_lowest_empty_level_on_the_mesh_from_the_vacuum_eV": [-4.9, -3.61], "distance_to_its_periodic_image_ang": 8.7, "atoms_from_its_middle_ang": ["Sb 0.60 1.31 0.00", "Sb -0.60 -1.31 0.00"], "nearest_slab_atoms_ang": ["H -2.16 -0.61 0.17", "H 2.16 0.60 0.14", "Si 0.92 1.61 -2.57", "Si -0.94 -1.62 -2.57"]}}, "states_in_HSE06+D3(BJ)": {"flat": {"moment_of_the_cell_muB": 0.0, "highest_filled_and_lowest_empty_level_on_the_mesh_from_the_vacuum_eV": [-5.22, -3.51]}, "heaped": {"moment_of_the_cell_muB": 0.0, "highest_filled_and_lowest_empty_level_on_the_mesh_from_the_vacuum_eV": [-5.21, -3.5]}, "clean slab": {"band_edges_from_the_vacuum_on_a_3x3_mesh_through_Gamma_eV": [-5.15, -3.44]}, "D3's_part_of_heaped_less_flat_which_can_jump_with_coordination_eV": 0.07}, "lone_adatom": {"binding_against_the_free_atom_eV": {"r²SCAN+rVV10": 0.15, "PBEsol": 0.13, "rev-vdW-DF2": 0.19, "HSE06+D3(BJ)": 0.28}, "in_r²SCAN+rVV10": {"each_atom's_nearest_in_the_slab_ang": ["H 3.18, H 3.19, H 3.19"], "heights_over_the_clean_slab's_highest_atom_but_H_ang": [3.75], "largest_move_of_a_slab_atom_but_H_ang": 0.01, "bader_charge_e": 0.03, "atoms'_Hirshfeld_moments_muB": [2.8], "moment_of_the_cell_muB": 3.0, "highest_filled_and_lowest_empty_level_on_the_mesh_from_the_vacuum_eV": [-4.95, -3.66]}}, "free_atom's_unpaired_electrons": {"r²SCAN+rVV10": 3.0, "PBEsol": 3.0, "rev-vdW-DF2": 3.0, "HSE06+D3(BJ)": 3.0}, "clean_slab_in_r²SCAN+rVV10": {"band_edges_from_the_vacuum_on_a_3x3_mesh_through_Gamma_eV": [-4.92, -3.63]}, "notes_on_the_results": {"doubts": ["With 1 and 2 Sb a reacted structure lies lower in r²SCAN+rVV10, so the intact ones that the energies use are only metastable."]}, "run_times": ["relaxations with a learned potential, and not DFT, 6 runs (73 to 74 atoms): 1 to 3 s each on one shared H100.", "search for a cluster's structures on the learned potential PET-MAD-S v1.6.0, 2 runs (73 to 74 atoms): 140 to 341 s each on 8 vCPUs (AMD EPYC).", "search for a cluster's structures on the learned potential PET-OMat-S v1.0.0, 2 runs (73 to 74 atoms): 181 to 325 s each on 8 vCPUs (AMD EPYC).", "r²SCAN+rVV10 points of a first look at a cluster, in the DFT code, 9 runs (73 to 74 atoms): 55 to 164 s each on 8 vCPUs (AMD EPYC, AMD EPYC 9755, Intel Xeon).", "r²SCAN+rVV10 points of a first look at a cluster (first steps chosen on PET-MAD-S v1.6.0, corrected to them), in the DFT code, 6 runs (73 to 74 atoms): 67 to 193 s each on 8 vCPUs (AMD EPYC, AMD EPYC 9755, Intel Xeon).", "r²SCAN+rVV10 points of a first look at a cluster (first steps chosen on PET-OMat-S v1.0.0, corrected to them), in the DFT code, 12 runs (73 to 74 atoms): 76 to 167 s each on 8 vCPUs (AMD EPYC 9755).", "r²SCAN+rVV10 points that relax a cluster (first steps chosen on PET-OMat-S v1.0.0, corrected to them), in the DFT code, 3 runs (73 to 74 atoms): 54 to 132 s each on 8 vCPUs (AMD EPYC, AMD EPYC 9755).", "r²SCAN+rVV10 points that relax a cluster, with the search for lower states (first steps chosen on PET-OMat-S v1.0.0, corrected to them), in the DFT code, 2 runs (73 to 74 atoms): 216 to 429 s each on 16 vCPUs (Intel Xeon, Intel Xeon 6975P-C).", "r²SCAN+rVV10 points that relax a cluster, with the search for lower states, in the DFT code, 5 runs (73 to 74 atoms): 83 to 459 s each on 16 vCPUs (AMD EPYC, Intel Xeon).", "r²SCAN+rVV10 points that relax a cluster, with the search for lower states (first steps chosen on PET-MAD-S v1.6.0, corrected to them), in the DFT code (74 atoms): 230 s on 16 vCPUs (Intel Xeon 6975P-C).", "PBEsol points that relax a cluster, with the search for lower states, in the DFT code, 3 runs (73 to 74 atoms): 83 to 160 s each on 16 vCPUs (Intel Xeon, Intel Xeon 6975P-C).", "rev-vdW-DF2 points that relax a cluster, with the search for lower states, in the DFT code, 3 runs (73 to 74 atoms): 107 to 183 s each on 16 vCPUs (AMD EPYC, Intel Xeon, Intel Xeon 6975P-C).", "HSE06+D3(BJ) single point of a cluster on its slab, with the search for lower states, in the DFT code, 3 runs (73 to 74 atoms): 438 to 941 s each on 32 vCPUs (AMD EPYC, AMD EPYC 9755, Intel Xeon).", "r²SCAN+rVV10 single points of a cluster lifted off its slab, with the search for lower states, in the DFT code, 2 runs (2 atoms): 47 to 93 s each on 8 vCPUs (AMD EPYC, AMD EPYC 9755).", "r²SCAN+rVV10 relaxation of a clean slab (72 atoms): 62 s on 16 vCPUs (AMD EPYC).", "test of whether clusters break a slab's bonds, on the learned potential PET-MAD-S v1.6.0 (76 atoms): 155 s on 4 vCPUs (AMD EPYC).", "test of whether clusters break a slab's bonds, on the learned potential PET-OMat-S v1.0.0 (76 atoms): 122 s on 4 vCPUs (AMD EPYC).", "drawing of a cluster's random starts, 14 runs (73 to 78 atoms): 3 to 4 s each on 4 vCPUs (AMD EPYC, Intel Xeon).", "PBEsol relaxation of a clean slab, 2 runs (72 atoms): 11 to 63 s each on 16 vCPUs (AMD EPYC).", "rev-vdW-DF2 relaxation of a clean slab, 2 runs (72 atoms): 18 to 55 s each on 16 vCPUs (AMD EPYC).", "r²SCAN+rVV10 single point of a clean slab, with the search for lower states, in the DFT code (72 atoms): 60 s on 16 vCPUs (AMD EPYC).", "r²SCAN+rVV10 states of a free atom in the DFT code (1 atoms): 122 s on 8 vCPUs (AMD EPYC).", "r²SCAN+rVV10 single point of a clean slab, for its band edges, in the DFT code (72 atoms): 10 s on one H200.", "PBEsol single point of a clean slab, with the search for lower states, in the DFT code (72 atoms): 51 s on 16 vCPUs (AMD EPYC).", "PBEsol states of a free atom in the DFT code (1 atoms): 46 s on 8 vCPUs (Intel Xeon).", "rev-vdW-DF2 single point of a clean slab, with the search for lower states, in the DFT code (72 atoms): 53 s on 16 vCPUs (AMD EPYC).", "rev-vdW-DF2 states of a free atom in the DFT code (1 atoms): 109 s on 8 vCPUs (Intel Xeon).", "HSE06+D3(BJ) single point of a clean slab, with the search for lower states, in the DFT code (72 atoms): 27 s on one H200.", "HSE06+D3(BJ) states of a free atom in the DFT code (1 atoms): 38 s on 8 vCPUs (Intel Xeon).", "HSE06+D3(BJ) single point of a clean slab, for its band edges, in the DFT code (72 atoms): 11 s on one H100."]}